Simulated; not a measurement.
{"material": "P-3m1 Ta₂C(01-11) on P4₂/mnm SnO₂(101)", "family": "metals on semiconductors and insulators", "design": {"substrate": "SnO2", "film": "Ta2C", "fit": 1}, "method": "One abrupt interface between two stoichiometric slabs in vacuum, at 0 K, with the film strained to the substrate. Each crystal was relaxed beforehand in r²SCAN+rVV10 in VASP. The learned potential PET-MAD ranked its faces and endings, and with D3 chose the arrangement, and but for a ferromagnet set the film's thinning and inner displacements and each slab's far face, which DFT holds as they are. r²SCAN+rVV10 in our DFT code (PAW, 480 eV, dipole correction) relaxed up to 6 Å on each side of the interface, and the same atoms of each slab alone, for up to three pairs of endings. The values are those of the pair with the highest work of separation less what its two cuts cost in the potential. Band edges are those of the unstrained bulk crystals in HSE06, plus any spin–orbit shift from r²SCAN in VASP, lined up by the atoms' potentials in each slab's middle, and followed to the interface along any field there.", "check_against_measurements": {"summary": "The barriers were compared with published measurements on 249 pairs, whatever face was measured and with a pair's two barriers related by its measured gap, and were 0.45 eV off for electrons and 0.53 for holes (root mean square), with the largest misses on wide gaps. Their differences between two substrates under one metal beat predicting none, though for electrons only narrowly without the gaps of over 5 eV, but those between two metals on one substrate didn't: they were 0.44 eV off against 0.38, though 70% of those measured at 0.2 eV or more had the right sign. The works were compared with those of 62 pairs, mostly from liquid drops on ceramics or glass and then raised by 28% (the median by which the solid metals' calculated surface energies exceed their liquids' measured surface tensions), and were 0.76 J/m² too high on average, most of all on nitrides, SiC and diamond, and their differences were worse than predicting none (1.04 against 0.54 J/m²). The dipole is unchecked. Where two metals' barriers were calculated to differ by 0.65 eV or more, the measured difference was typically a third of that, so a ranking of metals is the calculation's, and may not hold in real contacts. The 25 electron barriers that were calculated at 0.6 eV or less, with 1.5 eV or more for holes, were 0.5 eV too low on average. About a fifth of the library was added after this comparison: most of its magnets, ordered alloys and semimetals, every crystal of over 24 atoms, and those with Pr, Nd or a noble gas. Eleven electron barriers with those metals, seven of them Cr's, were then 0.77 eV off, or 0.43 without Cr on BN, which was 2.2 eV too low. Three more were stopped unfinished.", "properties": {"electron barrier": {"bar": "missed, with an error in a change of substrate of 0.63 eV, against a bar of 0.40 and 1.31 for predicting no change", "least_change_taken_as_resolved": "0.65 eV"}, "hole barrier": {"bar": "missed, with an error in a change of substrate of 0.80 eV, against a bar of 0.40 and 1.71 for predicting no change", "least_change_taken_as_resolved": "0.8 eV"}}, "failed": {"a barrier's change between two metals on one substrate": "an error of 0.44 eV, against a bar of 0.40 and 0.38 for predicting no change", "work of separation": "an error in a change of 1.04 J/m², against a bar of 0.45 and 0.54 for predicting no change"}}, "warnings": ["Nothing tests whether the two crystals would react, or whether this interface could be grown. Other faces, endings or oxygen contents can give very different values."], "caution": "Some of these results are doubtful; see the notes after them.", "substrate": {"formula": "SnO2", "space_group": "P4_2/mnm", "lattice_lengths_A": [4.752, 4.752, 3.205], "face": "(101)", "cells_in_the_ending": 1, "outer_planes_before_relaxing": "O₂, Sn₂ at 0.8 Å, O₂ at 1.6 Å, O₂ at 2.7 Å", "hse06_gap_eV": 2.85, "spin_orbit_coupling_included": true, "bare_ionisation_energy_eV": 8.7, "bare_electron_affinity_eV": 5.85}, "film": {"formula": "Ta2C", "space_group": "P-3m1", "lattice_lengths_A": [3.103, 3.103, 4.935], "face": "(01-11)", "cells_in_the_ending": 1, "outer_planes_before_relaxing": "TaC, Ta at 0.4 Å, TaC at 2.5 Å, Ta at 2.7 Å", "bare_work_function_eV": 4.57}, "fit": "3 cells of Ta₂C(01-11) on 2 of SnO₂(101), with [1-101] along [1-1-1], in 54.5 Å² and 129 atoms; the film is strained by +2.1% and +2.0% in the plane and −1.2% along its normal", "values": {"electron_barrier_eV": -0.22, "hole_barrier_eV": 3.07, "work_of_separation_J_per_m2": 4.07, "shortest_distance_across_A": 2.0, "interface_dipole_eV": -1.06}, "standard_errors": {"electron_barrier_eV": 0.22, "hole_barrier_eV": 0.22}, "definitions": {"electron_barrier_eV": "The substrate's conduction edge less the Fermi level.", "hole_barrier_eV": "The Fermi level less the substrate's valence edge.", "work_of_separation_J_per_m2": "The energy to part the interface into two relaxed slabs, with the film still strained.", "shortest_distance_across_A": "The shortest distance between an atom of the substrate and one of the film.", "interface_dipole_eV": "How far joining raises the film's levels against the substrate's, from where a common vacuum level puts them.", "standard_errors": "Rough allowances for tied endings, a field in a slab or charge in r²SCAN's bands. They aren't statistical, and leave out the method's own error."}, "search": ["the learned potential PET-MAD, with D3's dispersion, relaxed 32 placings, and has a work of separation of 4.03 J/m² for this one", "SnO₂ ends, before relaxing and in one cell of its face, in O₂, Sn₂ at 0.8 Å, O₂ at 1.6 Å, O₂ at 2.7 Å", "Ta₂C ends, before relaxing and in one cell of its face, in TaC, Ta at 0.4 Å, TaC at 2.5 Å, Ta at 2.7 Å"], "other_endings": [], "bonding": "shortest distance across 2.00 Å (Ta–O, the film's atom first); contacts within 1.17 times their covalent radii and 0.7 Å of both atoms' shortest: Ta–O 18.4 per nm² at 2.00–2.44 Å", "structure": {"cell_A": [[4.752, 5.732, 0.0], [-4.752, 5.732, 0.0], [0.0, 0.0, 43.2]], "symbols": "O O Sn Sn O O O O Sn Sn O O O O Sn Sn O O O O Sn Sn O O O O Sn Sn O O O O Sn Sn O O O O Sn Sn O O O O Sn Sn O O O O Sn Sn O O O O Sn Sn O O O O Sn Sn O O O O Sn Sn O O O O Sn Sn O O O O Sn Sn O O Ta C Ta Ta C Ta Ta C Ta Ta C Ta Ta C Ta Ta C Ta Ta C Ta Ta C Ta Ta C Ta Ta C Ta Ta C Ta Ta C Ta Ta C Ta Ta C Ta Ta C Ta", "substrate_atoms": 84, "positions_from_the_learned_potential_A": [[1.49, 3.85, 6.96], [-3.88, 6.72, 6.96], [0.18, 5.09, 7.83], [-2.56, 7.96, 7.83], [-1.47, 6.24, 8.53], [-0.91, 9.11, 8.53], [1.46, 2.03, 9.71], [0.92, 4.89, 9.71], [-0.03, 3.22, 10.44], [-2.34, 6.09, 10.44], [3.3, 4.43, 11.26], [-0.93, 7.3, 11.26], [-3.3, 5.96, 12.29], [0.92, 3.1, 12.29], [0.0, 1.44, 13.1], [2.38, 4.3, 13.1], [-1.45, 8.37, 13.91], [3.83, 5.51, 13.91], [1.45, 4.17, 14.94], [0.92, 1.31, 14.94], [-0.0, 5.38, 15.76], [-2.38, 8.24, 15.76], [-1.45, 6.58, 16.57], [-0.92, 9.45, 16.57], [1.45, 2.38, 17.6], [0.92, 5.25, 17.6], [-0.0, 3.58, 18.41], [-2.38, 6.45, 18.41], [3.3, 4.79, 19.23], [-0.92, 7.65, 19.23], [-3.32, 6.32, 20.27], [0.89, 3.48, 20.31], [-0.03, 1.8, 21.08], [2.41, 4.65, 21.05], [-1.41, 8.7, 21.81], [-0.96, 5.85, 21.82], [1.63, 4.53, 22.98], [0.95, 1.69, 22.94], [4.66, 5.72, 23.84], [-2.3, 8.52, 23.61], [-0.36, 7.1, 25.86], [-0.7, 9.34, 24.5], [1.49, 9.58, 6.96], [0.88, 6.72, 6.96], [0.18, 10.82, 7.83], [2.19, 7.96, 7.83], [3.29, 6.24, 8.53], [-0.91, 3.38, 8.53], [1.46, 7.76, 9.71], [-3.83, 4.89, 9.71], [-0.03, 8.95, 10.44], [2.41, 6.09, 10.44], [-1.45, 4.43, 11.26], [-0.93, 1.57, 11.26], [1.45, 5.96, 12.29], [0.92, 8.83, 12.29], [-0.0, 7.17, 13.1], [-2.38, 4.3, 13.1], [-1.45, 2.64, 13.91], [-0.92, 5.51, 13.91], [-3.3, 4.17, 14.94], [0.92, 7.04, 14.94], [0.0, 11.11, 15.76], [2.38, 8.24, 15.76], [3.3, 6.58, 16.57], [-0.92, 3.71, 16.57], [1.45, 8.11, 17.6], [-3.83, 5.25, 17.6], [-0.0, 9.32, 18.41], [2.38, 6.45, 18.41], [-1.45, 4.79, 19.23], [-0.92, 1.92, 19.23], [1.49, 6.31, 20.27], [0.92, 9.16, 20.27], [0.02, 7.47, 21.03], [-2.41, 4.65, 21.05], [-1.48, 3.02, 22.0], [3.81, 5.89, 21.93], [-3.34, 4.61, 22.94], [0.81, 7.29, 22.94], [-0.09, 5.48, 23.67], [2.12, 8.6, 23.78], [-0.52, 2.28, 25.94], [-2.61, 7.93, 25.62], [-0.57, 5.92, 36.18], [-0.58, 10.2, 36.24], [1.01, 8.71, 35.95], [-0.58, 10.34, 33.94], [1.01, 8.8, 33.85], [-0.58, 7.25, 33.68], [1.01, 9.02, 31.67], [-0.58, 7.48, 31.5], [1.01, 5.94, 31.33], [-0.59, 7.71, 29.35], [1.01, 6.15, 29.2], [-3.75, 4.61, 28.99], [0.99, 6.31, 27.09], [2.56, 4.84, 26.81], [-0.63, 9.06, 26.51], [2.59, 5.92, 36.18], [-2.16, 4.47, 36.24], [-0.58, 2.97, 35.95], [-2.16, 4.6, 33.94], [-0.58, 3.07, 33.85], [2.59, 7.25, 33.68], [-0.58, 3.28, 31.67], [2.59, 7.48, 31.5], [4.18, 5.94, 31.33], [2.6, 7.7, 29.32], [4.18, 6.14, 29.14], [-0.59, 4.61, 29.1], [4.16, 6.27, 26.96], [-3.73, 4.8, 26.75], [-2.12, 3.32, 26.74], [-3.74, 5.92, 36.18], [1.01, 4.47, 36.24], [-2.16, 8.71, 35.95], [1.01, 4.6, 33.94], [-2.16, 8.8, 33.85], [1.01, 1.52, 33.68], [2.59, 3.28, 31.67], [1.01, 1.75, 31.5], [-2.16, 5.94, 31.33], [1.0, 1.96, 29.33], [-2.17, 6.16, 29.14], [2.62, 4.59, 29.04], [-2.09, 6.32, 26.98], [-0.6, 4.78, 26.94], [0.96, 3.36, 26.81]], "relaxed_positions_A": [[1.49, 3.85, 6.96], [-3.88, 6.72, 6.96], [0.18, 5.09, 7.83], [-2.56, 7.96, 7.83], [-1.47, 6.24, 8.53], [-0.91, 9.11, 8.53], [1.46, 2.03, 9.71], [0.92, 4.89, 9.71], [-0.03, 3.22, 10.44], [-2.34, 6.09, 10.44], [3.3, 4.43, 11.26], [-0.93, 7.3, 11.26], [-3.3, 5.96, 12.29], [0.92, 3.1, 12.29], [0.0, 1.44, 13.1], [2.38, 4.3, 13.1], [-1.45, 8.37, 13.91], [3.83, 5.51, 13.91], [1.45, 4.17, 14.94], [0.92, 1.31, 14.94], [0.0, 5.38, 15.76], [-2.38, 8.24, 15.76], [-1.45, 6.58, 16.57], [-0.92, 9.45, 16.57], [1.45, 2.38, 17.6], [0.92, 5.25, 17.6], [0.0, 3.58, 18.41], [-2.38, 6.45, 18.41], [3.3, 4.79, 19.23], [-0.92, 7.65, 19.23], [-3.33, 6.33, 20.25], [0.9, 3.48, 20.29], [-0.03, 1.82, 21.1], [2.41, 4.66, 21.05], [-1.4, 8.71, 21.8], [-0.96, 5.86, 21.82], [1.63, 4.52, 22.97], [0.96, 1.69, 22.94], [4.62, 5.71, 23.84], [-2.28, 8.51, 23.61], [-0.35, 7.1, 25.84], [-0.69, 9.34, 24.49], [1.49, 9.58, 6.96], [0.88, 6.72, 6.96], [0.18, 10.82, 7.83], [2.19, 7.96, 7.83], [3.29, 6.24, 8.53], [-0.91, 3.38, 8.53], [1.46, 7.76, 9.71], [-3.83, 4.89, 9.71], [-0.03, 8.95, 10.44], [2.41, 6.09, 10.44], [-1.45, 4.43, 11.26], [-0.93, 1.57, 11.26], [1.45, 5.96, 12.29], [0.92, 8.83, 12.29], [0.0, 7.17, 13.1], [-2.38, 4.3, 13.1], [-1.45, 2.64, 13.91], [-0.92, 5.51, 13.91], [-3.3, 4.17, 14.94], [0.92, 7.04, 14.94], [0.0, 11.11, 15.76], [2.38, 8.24, 15.76], [3.3, 6.58, 16.57], [-0.92, 3.71, 16.57], [1.45, 8.11, 17.6], [-3.83, 5.25, 17.6], [0.0, 9.32, 18.41], [2.38, 6.45, 18.41], [-1.45, 4.79, 19.23], [-0.92, 1.92, 19.23], [1.47, 6.3, 20.25], [0.94, 9.15, 20.25], [0.02, 7.47, 21.04], [-2.41, 4.66, 21.07], [-1.48, 3.03, 22.0], [3.8, 5.91, 21.9], [-3.37, 4.61, 22.91], [0.84, 7.28, 22.92], [-0.07, 5.49, 23.69], [2.09, 8.62, 23.81], [-0.51, 2.29, 25.92], [-2.6, 7.95, 25.63], [-0.58, 5.93, 36.18], [-0.58, 10.2, 36.24], [1.0, 8.71, 35.94], [-0.58, 10.34, 33.94], [1.0, 8.8, 33.84], [-0.58, 7.26, 33.67], [1.0, 9.02, 31.67], [-0.58, 7.48, 31.5], [1.0, 5.94, 31.33], [-0.6, 7.72, 29.33], [1.02, 6.15, 29.2], [-3.74, 4.59, 28.99], [1.01, 6.35, 27.1], [2.59, 4.87, 26.81], [-0.61, 9.06, 26.52], [2.59, 5.93, 36.18], [-2.16, 4.47, 36.24], [-0.58, 2.98, 35.94], [-2.16, 4.61, 33.94], [-0.58, 3.07, 33.84], [2.59, 7.26, 33.67], [-0.58, 3.29, 31.67], [2.59, 7.48, 31.5], [4.17, 5.94, 31.33], [2.59, 7.7, 29.34], [4.19, 6.14, 29.15], [-0.58, 4.61, 29.1], [4.15, 6.31, 26.97], [-3.75, 4.83, 26.73], [-2.14, 3.32, 26.74], [-3.74, 5.93, 36.18], [1.01, 4.47, 36.24], [-2.17, 8.71, 35.94], [1.0, 4.61, 33.94], [-2.16, 8.8, 33.84], [1.0, 1.53, 33.67], [2.59, 3.29, 31.67], [1.0, 1.75, 31.5], [-2.16, 5.94, 31.33], [1.0, 1.97, 29.31], [-2.18, 6.16, 29.14], [2.63, 4.59, 29.04], [-2.08, 6.34, 26.96], [-0.61, 4.79, 26.94], [0.94, 3.36, 26.81]], "largest_force_eV_per_A": 0.032}, "notes_on_the_results": {"known_limit": "The crystals have begun to react or mix, which the values include, where atoms have lost at least half of their shortest bonds to their own crystal and are bonded to the other: 3 O of SnO₂ (from Sn to Ta). Against measurements of liquid metals on crystals with a gap, this method's works of separation did worse than predicting no change. They are those of ideal, clean faces, and can be many times the measured ones, above all on diamond, SiC and nitrides.", "warnings": ["The Fermi level has reached r²SCAN's own conduction band, whose carriers hold it back, so the barriers are less sure. The edges are read just behind the relaxed atoms.", "A negative barrier's size isn't reliable, since the edges were corrected after the charge had settled, and the k-mesh misses the band's extremum. It means that there is little or no barrier, and that the other is about the gap.", "The interface has rearranged, moving an atom of O in SnO₂ by 3.8 Å. The work includes that, and another search could end elsewhere."]}, "run_times": ["structure search with the learned potential PET-MAD and D3 (129 atoms): 323 s on 16 vCPUs (AMD EPYC).", "r²SCAN+rVV10 potentials and edges of a bulk crystal in our DFT code (6 atoms): 6 s on 16 vCPUs (Intel Xeon).", "HSE06 band edges of a bulk crystal in our DFT code (6 atoms): 5 s on 16 vCPUs (AMD EPYC).", "r²SCAN+rVV10 relaxation of a slab in our DFT code, 3 runs (45 to 129 atoms): 36 to 344 s each on 16 vCPUs (AMD EPYC, Intel Xeon).", "r²SCAN+rVV10 single point of a slab in our DFT code, 3 runs (45 to 129 atoms): 14 to 158 s each on 16 vCPUs (AMD EPYC)."]}